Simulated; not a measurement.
{"film": "amorphous InGaZnO₄ (cooled at 3 K/ps)", "defect": "an added N₂ molecule", "series": "N₂ molecules in amorphous InGaZnO₄ (cooled at 3 K/ps), from site to site", "method": "Plane-wave PAW DFT in our DFT code, at the one k-point (¼, ¼, ¼) and at the film's own fixed lattice. r²SCAN found the structures, with the middle of a smooth cutoff at 330 eV in the searches and then at 540 eV. HSE06, DD-PBE0 and HISS are single points at those structures, at 510 eV. DD-PBE0 has 1/ε∞ = 0.275 of exact exchange, by the film's calculated ε∞, and HISS is a double range-separated hybrid. An even number of electrons was relaxed without spin, and then tested for a lower magnetic state in r²SCAN, but not in the hybrids. \"HSE06, relaxed\" is no single point, but has each structure converged again in HSE06. At each charge DFT relaxed starting structures about the site. Where a first round of those gave a form of the wanted sort, with an even number of electrons, a learned potential proposed more. The lowest form of that sort was taken, which needn't be the lowest in the cell. Where hops were searched, it then settled, step by step, into any lower minimum that it reaches with its charge kept, either over less than 0.2 eV or, if that minimum is no hop away, by a way no higher than its lowest hop. The film wasn't annealed about it. Only whole, neutral N₂ was searched. The first starts lay within about 3.5 Å of the chosen O, and were followed wherever they relaxed to. No dispersion correction was added, which would lower a molecule's energy in the film. Its turning and rattling are treated as harmonic vibrations, which is crude in a wide void. A formation energy counts from the free molecule at rest. The edges are from a 2×2×2 mesh through Γ. Electrons that spread over more than a quarter of the atoms are the band's, and give no value. Atoms' charges and spins, lengths and harmonic wavenumbers are r²SCAN's, the last with all but the defect's own atoms held. A free energy adds the ideal gases, those atoms' modes and an O₂'s spin states, less the chosen O's three modes for each O of the film that those atoms include or replace, and no other change in the film's vibrations or edges. To see whether the glass itself had relaxed, each of r²SCAN's forms was undone and relaxed, which can miss a gain. A form one hop away wasn't, and may include one. It's the end of a hop that was recorded, and others may end lower. In, Ga and Zn count as bonded to O, F or N within 2.65, 2.35 and 2.5 Å, and to Cl within 0.35 more. Two anions are bonded within 2.1 Å, or 2.3 with Cl. A metal's count of O leaves out an added O₂. Its bond to O is broken or made if it passes that length by 0.15 Å on both sides. Coordinates are in Å from the middle of the defect's anions, or from the O that has most of a lone hole, as are a form's distances to the chosen site and to other forms. The film's change leaves out any atom that is added or taken out, with its bonds.", "film's_making": "The film is modelled by 8 cubic, periodic and stoichiometric cells of 168 atoms, with no surface and no hydrogen of their own. A learned potential cooled each from a melt, at 3 K/ps from 1,900 to 700 K, at no pressure. r²SCAN relaxed the cells to zero pressure, though a cube keeps a shear stress of about 1 GPa, and aged them: it put a vacancy (neutral, and +2) or a proton at each O, or a hydride beside each metal atom, relaxed, undid that and relaxed again, and kept any form that was over 0.04 eV lower with no O–O or metal–metal bond. A wider search can still find lower ones. A sputtered or ALD film isn't made so, and its structure may differ.", "known_errors": "At 30 sites of ten such defects in three compositions, r²SCAN's search was repeated with up to twice the starts and other random shakes. Of their 55 forms, 51 kept their energy within 0.05 eV. The other four differed by 0.3 to 0.5 eV (20 to 35% of r²SCAN's mean gap), two each way, so a search can miss a lower form. In cells four times as large, relaxed again in r²SCAN at the lower cutoff and with no new search, 55 formation energies moved by 0.13 eV, and 39 levels by 0.12 (root mean squares; both about 9% of that gap). Those of charged added O, of two holes and of two trapped electrons moved by up to 0.5. At the same structures, 16 r²SCAN levels differed in VASP by 0.04 eV, and 47 formation energies by 0.08 (root mean squares; 3 and 6% of that gap).", "lab_check": "No energy or level of this defect in an amorphous film was compared with a measurement, so those and their trends with composition are unchecked.", "cell": {"atoms": "In24 Ga24 Zn24 O96", "side_Å": 12.88, "film's_density_g/cm³": 5.88}, "site": "cell 5, site 153, an O that was chosen beside its cell's widest void", "cell's_gap_eV": {"r²SCAN": 1.35, "HSE06": 2.49, "DD-PBE0": 3.43, "HISS": 3.4, "HSE06, relaxed": 2.57}, "charges": [{"charge": "0", "starting_structures": "27", "it_is": "an N₂ molecule", "bonds": ["N–N at 1.097 Å"], "its_anions": [{"atom": "N", "its_metals_(and_how_many_O_each_has)": "none", "Bader_charge_e": 0.01}, {"atom": "N", "its_metals_(and_how_many_O_each_has)": "none", "Bader_charge_e": -0.11}], "from_the_chosen_site_Å": 2.4, "film's_change": {"furthest_move": "O by 0.97 Å", "move_over_0.5_Å": "2 O, 1 In and 1 Ga", "bonds_broken": "2 In–O and 1 Ga–O", "bonds_made": "1 In–O, 1 Ga–O and 1 Zn–O"}, "atoms_within_3.5_Å_xyz": "N 0.44 0.02 -0.32; N -0.44 -0.02 0.32; O -0.26 1.63 -1.99; O 1.77 -2.10 0.68; Zn 0.00 -2.89 0.08; Ga 2.10 -0.72 1.89; O -1.77 -2.33 -0.19; O 2.63 0.83 1.08; O -0.09 1.99 2.32; In -2.33 1.38 -1.58; O -2.46 2.04 0.39; O -1.22 -0.99 -2.83; O 0.71 -0.65 3.11; In -2.96 -0.98 0.95; Ga -1.07 2.97 1.18", "its_own_atoms'_wavenumbers_cm⁻¹": [2358, 268, 249, 201, 163, 133], "formation_energy_eV": {"r²SCAN": 1.1, "HSE06": 1.48, "DD-PBE0": 1.45, "HISS": 1.35, "HSE06, relaxed": 1.49}, "to_add_for_a_free_energy_eV": {"against": "1 bar of N₂"}}], "notes": ["At charge 0, this is the form into which it settled while its hops were searched, 0.14 eV under the first search's lowest in r²SCAN.", "At charge 0, the film doesn't go back once the defect is undone, but in r²SCAN stays 0.21 eV over where it began."], "note_on_the_runs": "A run of rough relaxations has up to four, with the time of all and the steps of the longest.", "run_times": ["rough r²SCAN relaxations of a search, in our DFT code, 9 runs (168 to 170 atoms): 96 to 1,123 s each on 4 vCPUs (AMD EPYC, Intel Xeon).", "relaxations with a learned potential, and not DFT (170 atoms): 9 s on one shared H100.", "r²SCAN relaxation and single point, in our DFT code, 4 runs (168 to 170 atoms): 194 to 777 s each on 8 vCPUs (AMD EPYC, Intel Xeon).", "single points in HSE06, DD-PBE0, HISS, with the search for lower states, in our DFT code, 2 runs (170 atoms): 43 to 51 s each on one H100.", "HSE06 relaxation and single point, in our DFT code, 2 runs (170 atoms): 27 to 28 s each on one H100.", "r²SCAN force constants by finite differences, in our DFT code, 3 runs (168 to 170 atoms): 228 to 851 s each on 8 vCPUs (AMD EPYC, Intel Xeon).", "the molecule N₂ in each method, with its modes, in our DFT code (2 atoms): 189 s on 8 vCPUs (AMD EPYC).", "rough r²SCAN relaxations of a search, in our DFT code (168 atoms): 42 s on 8 vCPUs (Intel Xeon).", "single points in HSE06, DD-PBE0, HISS, with the search for lower states, in our DFT code (168 atoms): 40 s on one H200.", "HSE06 relaxation and single point, in our DFT code (168 atoms): 27 s on one H200.", "single points in r²SCAN, HSE06, DD-PBE0, HISS, with the search for lower states, in our DFT code (168 atoms): 118 s on one H200.", "single points in HSE06, with the search for lower states, in our DFT code (168 atoms): 39 s on one H200."]}